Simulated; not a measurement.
{"title": "Diffusion of Cu through IrO₂, as an interstitial", "series": ["Cu in conducting borides, oxides and phosphides, between the sites", "Guests in IrO₂, between the sites"], "method": "Plane-wave PAW DFT in our DFT code, in a neutral periodic cell of the ideal crystal, of fixed size, at 0 K, with no zero-point energy or spin–orbit coupling. The learned potential PET-MAD-S 1.6 proposed starting structures, and gives none of the values. r²SCAN relaxed them with quicker settings: a 2×2×2 k-mesh, a smearing of 0.2 eV, coarser grids, larger cores for a host's late metals, and plane waves that fade out around 390 eV. r²SCAN's energies are single points at those structures, on a 5×5×5 mesh (interpolated from a coarser one) with that cutoff at 570 eV and a search for lower electronic and magnetic states, and are extrapolated from a smearing of 0.1 eV to none. PBEsol, RPBE and optB86b-vdW gave single points on the coarse mesh, with spin only where r²SCAN has moments and with those structures stretched to each one's own lattice, and take r²SCAN's correction for the mesh. HSE06 did likewise at r²SCAN's lattice, for r²SCAN's lowest form and highest saddle alone, though a hybrid on so coarse a mesh is unreliable in a conductor.", "search": "The potential found 7 forms and tried 48 paths between them. r²SCAN then made 13 relaxations, screened the saddles that could matter by single points, and made 8 climbing-image elastic bands, from bent starts. No saddle's vibrations were calculated. The search lets the guest push out a host atom that stays near, but adds no other defect to the ideal crystal. This is diffusion through the perfect lattice, while in a real film grain boundaries are often much faster.", "definitions": "The migration barrier is the highest saddle of the lowest path found on which the guest can travel without end, over the defect's lowest form. The highest saddle over the guest's own element is the solution energy plus the barrier. The guest comes from face-centred cubic Cu. A relaxation volume is by how much the defect would swell the crystal at a fixed shape (which the bulk modulus also assumes), and directions are on the conventional cell's three axes.", "known_errors": "Interstitials' barriers in compounds haven't been checked against measurements. In tests, a final mesh 1.6 times as dense moved 9 barriers by 0.01 eV on average (0.4% of their size, and 0.03 eV at most), and 21 vacancies' formation energies by 0.03 eV on average (1.4% of their size, and 0.13 eV at most). Cells of twice the size moved 14 barriers by 0.09 eV on average (3.0% of their size, and 0.39 eV at most), and 12 vacancies' formation energies by 0.07 eV on average (2.3% of their size, and 0.29 eV at most). VASP in our DFT code's place moved 7 barriers by 0.01 eV on average (0.3% of their size, and 0.02 eV at most), and 4 vacancies' formation energies by 0.01 eV on average (0.3% of their size, and 0.02 eV at most). The search can miss a lower path or form. Of 53 routes that a test searched again, twice as hard and with other potentials, 4 ended with a saddle or a resting form over 0.1 eV lower, and 2 with one that much higher, by up to 23% of the barrier. ", "doubts": ["Some of these results are doubtful; see the notes after them."], "host": {"name": "IrO₂", "structure": "rutile", "space_group": "P4_2/mnm (136)", "r²SCAN lattice constants, Å": [4.488, 4.488, 3.161], "r²SCAN bulk modulus, GPa": 305, "supercell": "144 sites, at least 12.69 Å from their images", "formation energy, eV per atom": {"r²SCAN": -0.95, "PBEsol": -0.88, "RPBE": -0.61, "optB86b-vdW": -0.95}, "r²SCAN mean Bader charges, e": {"Ir": 1.86, "O": -0.93}, "r²SCAN chemical potentials, in eV from the pure elements'": {"Ir-rich": {"Ir": 0.0, "O": -1.43}, "O-rich": {"Ir": -2.86, "O": 0.0}}}, "values": {"migration barrier, eV": {"r²SCAN": 0.07, "PBEsol": 0.09, "RPBE": 0.07, "optB86b-vdW": 0.08, "HSE06": -0.03}, "solution energy, eV": {"r²SCAN": 2.83, "PBEsol": 3.11, "RPBE": 3.09, "optB86b-vdW": 2.99}, "highest saddle over the guest's own element, eV": {"r²SCAN": 2.9, "PBEsol": 3.2, "RPBE": 3.16, "optB86b-vdW": 3.07}, "directions": "That barrier is for travel along [0 0 1] or any equivalent.", "migration barrier in all three dimensions, eV": {"r²SCAN": 2.71, "PBEsol": 2.75, "RPBE": 2.42, "optB86b-vdW": 2.65}, "agreement": "r²SCAN, PBEsol, RPBE and optB86b-vdW put the migration barrier from 0.07 to 0.09 eV, a spread of 29% of r²SCAN's value."}, "rates": {"about": "Each is log₁₀ of a rate in s⁻¹, as ν exp(−E/kT) with that functional's energy. ν is 3.3 THz, the frequency in a sine-shaped well of the limiting hop's r²SCAN height, length and mass. That leaves out the entropy and the number of equivalent hops, which can add two or more decades, and an error of 0.1 eV is 0.75 decades at 400 °C. Where the barrier is under a few kT, this law doesn't hold.", "one interstitial's passages over the highest saddle": {"100 °C": {"r²SCAN": 11.6, "PBEsol": 11.3, "RPBE": 11.6, "optB86b-vdW": 11.5}, "400 °C": {"r²SCAN": 12.0, "PBEsol": 11.8, "RPBE": 12.0, "optB86b-vdW": 12.0}, "800 °C": {"r²SCAN": 12.2, "PBEsol": 12.1, "RPBE": 12.2, "optB86b-vdW": 12.2}}}, "the lowest form, in r²SCAN": {"form": "The guest lies off the sites, 1.81 Å from the nearest.", "guest's nearest atoms' distances, Å": {"O": [1.96, 1.96, 1.96, 1.96], "Ir": [2.49, 2.49, 2.49, 2.49]}, "guest's Bader charge, e": 0.9, "guest's Bader volume, Å³": 8.4, "guest's moment, μB": 0.0, "relaxation volume, Å³": 9.6, "atoms around the guest (x y z from it, Å)": "O 1.50 -0.97 0.82; O -1.50 0.97 0.82; O 0.97 1.50 -0.82; O -0.97 -1.50 -0.82; Ir 0.02 2.35 0.81; Ir -0.02 -2.35 0.81; Ir 2.35 -0.02 -0.82; Ir -2.35 0.02 -0.82; O 0.88 1.41 2.37; O -0.88 -1.41 2.37; O 1.41 -0.88 -2.38; O -1.41 0.88 -2.38; Ir 2.27 0.00 2.38; Ir -2.27 0.00 2.38; Ir 0.00 2.27 -2.39; Ir 0.00 -2.27 -2.39; O 3.15 0.84 0.79; O -3.15 -0.84 0.79; O -0.84 3.15 -0.79; O 0.84 -3.15 -0.79"}, "the highest saddle, in r²SCAN": {"on a hop in which": "the guest moves 0.78 Å", "guest's nearest atoms' distances, Å": {"O": [1.83, 1.83, 2.27, 2.27]}, "guest's Bader charge, e": 0.9, "guest's Bader volume, Å³": 8.4, "guest's moment, μB": 0.0, "relaxation volume, Å³": 9.7, "atoms around the guest (x y z from it, Å)": "O -1.52 -1.01 -0.14; O 1.52 1.01 -0.14; O 0.93 -1.47 1.47; O -0.93 1.47 1.47; Ir -0.03 2.38 -0.14; Ir 0.03 -2.38 -0.14; O -0.91 1.45 -1.73; O 0.91 -1.45 -1.73; Ir 2.31 0.01 1.47; Ir -2.31 -0.01 1.47; Ir 2.29 0.01 -1.74; Ir -2.29 -0.01 -1.74; O 3.14 -0.84 -0.13; O -3.14 0.84 -0.13; O 1.39 0.87 3.03; O -1.39 -0.87 3.03"}, "path": {"about": "Energies here are r²SCAN's with the quicker settings, over form A, which is the lowest with the final ones. These hops can be repeated without end, and each round advances the guest by 1.58 Å along [0 0 1] on average.", "forms": {"A": {"energy, eV": 0.0, "form": "The guest lies off the sites, 1.81 Å from the nearest."}, "B": {"energy, eV": 0.09, "form": "The guest lies off the sites, 1.63 Å from the nearest."}}, "hops": [{"from": "A", "to": "B", "in which": "the guest moves 0.78 Å", "top, eV": 0.09}, {"from": "B", "to": "A", "in which": "the guest moves 0.78 Å", "top, eV": 0.09}]}, "notes_on_the_results": {"doubts": ["The final run for another saddle fell 0.33 eV into another electronic or magnetic state, and the atoms weren't relaxed again."]}, "run_times": ["r²SCAN relaxation of the perfect supercell, in our DFT code (144 atoms): 59 s on 16 vCPUs (AMD EPYC).", "r²SCAN single points at the full cutoff, on the fine mesh with a search for lower electronic states, and on the coarse mesh, in our DFT code, 6 runs (144 to 145 atoms): 539 to 1,654 s each on 32 vCPUs (AMD EPYC).", "single points in PBEsol, RPBE, optB86b-vdW, in our DFT code, 2 runs (144 to 145 atoms): 159 to 6,475 s each on 8 vCPUs (AMD EPYC).", "relaxations of a reference crystal or molecule in each functional, in our DFT code, 8 runs (1 to 6 atoms): 6 to 46 s each on 8 vCPUs (AMD EPYC).", "a search for forms and paths with the learned potential PET-MAD-S 1.6, which only proposes structures (145 atoms): 925 s on 8 vCPUs (Intel Xeon).", "a stretch of the search for the lowest path, which is many r²SCAN relaxations and elastic bands, in our DFT code, 2 runs (145 atoms): 2,169 to 2,780 s each on 16 vCPUs (AMD EPYC).", "single points in HSE06, in our DFT code (145 atoms): 73 s on one H200."]}